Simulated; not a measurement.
{"title": "Ordered monolayers of R–COOH (R = octyl) on bare β-Mo₂N(001), with an N-rich top layer", "method": "Plane-wave PAW DFT in VASP 6.6.1, at 0 K with no vibrations. rev-vdW-DF2 relaxed the structures, and r²SCAN+rVV10, optB88-vdW and BEEF-vdW are single points on those. The three vdW-DFs use VASP's recommended PAW datasets at 500 eV, and r²SCAN+rVV10 harder ones at 600 eV. The single points have real-space projectors, a dipole correction and on a metal a finer mesh of k-points than the relaxations. Smearing is Gaussian, of 0.15 eV on a metal and otherwise 0.03, and energies are extrapolated to none. At each density, rigid molecules with extended chains were packed from random starts, the learned potential PET-MAD-S with D3 relaxed and varied the best of those, and DFT relaxed the lowest few. The free molecule is the lowest of up to four conformers, with its chain extended. A second search on the potential began from the lowest arrangements of the heads and their protons that it had found with ethyl tails.", "known_errors": "This kind of calculation missed our marks against measured monolayers, each of which was compared at its measured density, or else at the one with the lowest energy per molecule. For 33 layers the change of work function was off by 0.5 to 0.6 eV (69 to 87%, by the functional), mostly too negative, which is about as poor as guessing one value. Only 8 of those were measured from a clean face, and there rev-vdW-DF2 was off by 0.4 eV (56%). The tilts of 22 were off by 23° (109%), mostly too large. The thicknesses of 13 were off by 18%, and the densities of 18 by 19%, both mostly too small. The energies are unchecked. A second, harder search of 55 random layers found a packing over 0.1 eV lower for 3 of them, by up to 0.3 eV (16%). It moved their changes of work function, which depend strongly on the packing, by about 0.14 eV (12%) on average, and by up to 1.6 eV. Finer k-points moved 16 layers' energies by at most 0.02 eV (0.3% on average). The layer is a perfect crystal with at most three molecules in its cell, on a flat face. So small a cell can space the heads unevenly, which overstates a layer's crowding. A real layer has disordered chains, domains and pinholes, and may rebuild the face, as thiolates do on Cu, Ag and Au by binding adatoms. The search started from the stated form of the head, with acidic protons free to move, so another form may be lower. No barrier to forming the layer, or to its falling apart, was calculated. The energies leave out the entropy that a gas loses on binding, and any solvent, so they don't by themselves say which density forms. ", "face": {"name": "bare β-Mo₂N(001), with an N-rich top layer", "made": "The slab was cut from the bulk crystal, with 4 atomic layers. The lowest 2 are held at the bulk's places. A wide search with a learned potential then found this form, in which the second layer's N have moved up into the top one. In rev-vdW-DF2, in our DFT code and a larger cell, it's 1.7 eV per nm² lower than the relaxed cut. It keeps the lattice constants of r²SCAN+rVV10, and was relaxed again in each layer's own cell.", "caveat": "In r²SCAN+rVV10 this slab can have weak magnetic moments, which may be an artefact of the functional. The values here are with no spin. A layer may bind the face as it was cut so much more strongly as to undo this form, which the search didn't try."}, "molecule": {"formula": "C₉H₁₈O₂", "smiles": "OC(=O)CCCCCCCC", "R": "octyl"}, "equation": "R–COOH → RCOO* + ½ H₂", "notation": "* marks what is on the face, and a negative energy is downhill from the clean face and the gas. A tilt is from the face's normal, and the thickness runs from the clean face's highest atom to each molecule's highest, both other than H, and is averaged over the cell's molecules. The change of work function is that of the vacuum level over the face, against that under the slab.", "layers": [{"molecules_per_nm²": 5.54, "area_per_molecule_Å²": 18.0, "molecules_in_the_cell": 1, "k_points": "10×10", "energy_of_the_equation_per_molecule_eV": {"rev-vdW-DF2": -2.7, "r²SCAN+rVV10": -2.93, "optB88-vdW": -3.09, "BEEF-vdW": -2.14}, "energy_per_area_in_rev-vdW-DF2_eV_per_nm²": -15.0, "change_of_work_function_eV": {"rev-vdW-DF2": -0.43, "r²SCAN+rVV10": -0.2, "optB88-vdW": -0.36, "BEEF-vdW": -0.21}, "work_function_of_the_clean_slab_eV": {"rev-vdW-DF2": 4.0, "r²SCAN+rVV10": 3.64, "optB88-vdW": 4.01, "BEEF-vdW": 3.96}, "tilt_of_each_tail_degrees": [24], "thickness_Å": 11.9, "gauche_bonds_within_the_cell's_tails": 0, "each_molecule's_bonds_to_the_face_Å": ["O–Mo 2.12, O–Mo 2.16"], "packings_relaxed_with_the_potential": 190, "DFT's_other_packings_above_it_eV_per_molecule": [0.0, 0.01]}, {"molecules_per_nm²": 3.69, "area_per_molecule_Å²": 27.1, "molecules_in_the_cell": 2, "k_points": "5×7", "energy_of_the_equation_per_molecule_eV": {"rev-vdW-DF2": -2.66, "r²SCAN+rVV10": -2.9, "optB88-vdW": -3.01, "BEEF-vdW": -2.36}, "energy_per_area_in_rev-vdW-DF2_eV_per_nm²": -9.8, "change_of_work_function_eV": {"rev-vdW-DF2": -0.5, "r²SCAN+rVV10": -0.32, "optB88-vdW": -0.44, "BEEF-vdW": -0.32}, "work_function_of_the_clean_slab_eV": {"rev-vdW-DF2": 4.0, "r²SCAN+rVV10": 3.64, "optB88-vdW": 4.01, "BEEF-vdW": 3.96}, "tilt_of_each_tail_degrees": [48, 49], "thickness_Å": 9.6, "gauche_bonds_within_the_cell's_tails": 0, "each_molecule's_bonds_to_the_face_Å": ["O–Mo 2.13, O–Mo 2.19", "O–Mo 2.13, O–Mo 2.15"], "packings_relaxed_with_the_potential": 239, "DFT's_other_packings_above_it_eV_per_molecule": [0.03, 0.03]}], "between_the_densities": {"molecules_per_nm²_with_the_lowest_energy_per_molecule": {"rev-vdW-DF2": 5.54, "r²SCAN+rVV10": 5.54, "optB88-vdW": 5.54, "BEEF-vdW": 3.69}, "one_density_is_within_0.05_eV_of_the_lowest_in_every_method": false, "energy_of_each_added_molecule_eV": {"from 3.69 to 5.54 per nm²": {"rev-vdW-DF2": -2.8, "r²SCAN+rVV10": -3.0, "optB88-vdW": -3.3, "BEEF-vdW": -1.7}}, "note": "An added molecule's energy is a small difference between two layers, which magnifies their errors several times."}, "structure_of_one_layer": {"molecules_per_nm²": 5.54, "cell_Å": [[3.004, -3.004, 0.0], [3.004, 3.004, 0.0], [0.0, 0.0, 36.0]], "atoms_Å": ["Mo 3.00 0.00 1.00 held", "N 1.50 -1.50 1.11 held", "Mo 0.00 0.00 1.22 held", "Mo 1.50 1.50 2.97 held", "N 3.00 0.00 3.09 held", "Mo 1.50 -1.50 3.20 held", "Mo 2.97 3.00 5.07", "Mo 3.01 0.00 5.13", "Mo 1.50 -1.37 7.02", "N 2.88 3.00 7.10", "Mo 1.50 1.38 7.03", "N 3.12 0.01 7.18", "O 1.53 -1.15 9.13", "C 1.73 -0.02 9.71", "O 1.56 1.13 9.17", "C 2.35 -0.11 11.08", "C 2.16 1.04 12.06", "C 2.99 0.80 13.33", "C 2.82 1.85 14.42", "C 3.66 1.55 15.66", "C 3.49 2.56 16.80", "C 4.34 2.23 18.03", "C 4.17 3.22 19.18", "H 2.04 -1.07 11.52", "H 3.43 -0.22 10.84", "H 2.46 1.99 11.58", "H 1.10 1.14 12.33", "H 4.05 0.72 13.06", "H 2.72 -0.19 13.75", "H 1.75 1.92 14.71", "H 3.09 2.85 14.02", "H 3.40 0.54 16.04", "H 4.72 1.50 15.38", "H 3.75 3.57 16.43", "H 2.42 2.61 17.09", "H 4.08 1.22 18.38", "H 5.40 2.19 17.73", "H 3.13 3.24 19.54", "H 4.43 4.25 18.87", "H 4.82 2.95 20.03"]}, "run_times": ["rev-vdW-DF2 relaxation of a molecule in VASP, with the learned potential PET-MAD-S choosing the steps, 2 runs (29 atoms): 282 to 550 s each on 32 vCPUs (AMD EPYC, Intel Xeon).", "single points of a molecule in VASP, in rev-vdW-DF2, optB88-vdW, BEEF-vdW (29 atoms): 417 s on 32 vCPUs (AMD EPYC).", "single points of a molecule in VASP, in r²SCAN+rVV10 (29 atoms): 352 s on 32 vCPUs (AMD EPYC).", "rev-vdW-DF2 relaxation of a molecule in VASP, with the learned potential PET-MAD-S choosing the steps (2 atoms): 160 s on 8 vCPUs (AMD EPYC).", "single points of a molecule in VASP, in rev-vdW-DF2, optB88-vdW, BEEF-vdW (2 atoms): 206 s on 8 vCPUs (AMD EPYC).", "single points of a molecule in VASP, in r²SCAN+rVV10 (2 atoms): 183 s on 8 vCPUs (AMD EPYC).", "search over packings with the learned potential PET-MAD-S and D3, 6 runs (22 to 40 atoms): 155 to 896 s each on 16 vCPUs (AMD EPYC, Intel Xeon).", "rev-vdW-DF2 relaxation in VASP, with the learned potential PET-MAD-S choosing the steps, 7 runs (12 to 40 atoms): 585 to 5,177 s each on 16 vCPUs (AMD EPYC, Intel Xeon).", "single points in VASP, in rev-vdW-DF2, optB88-vdW, BEEF-vdW, 3 runs (12 to 40 atoms): 614 to 3,283 s each on 16 vCPUs (AMD EPYC, Intel Xeon).", "single points in VASP, in r²SCAN+rVV10, 4 runs (12 to 92 atoms): 955 to 5,993 s each on 32 vCPUs (AMD EPYC, Intel Xeon).", "single points in VASP, in rev-vdW-DF2, with spin (40 atoms): 712 s on 16 vCPUs (AMD EPYC).", "search over packings with the learned potential PET-MAD-S and D3, 6 runs (56 to 92 atoms): 578 to 1,141 s each on 32 vCPUs (AMD EPYC, Intel Xeon).", "rev-vdW-DF2 relaxation in VASP, with the learned potential PET-MAD-S choosing the steps, 3 runs (92 atoms): 2,449 to 3,599 s each on 32 vCPUs (AMD EPYC).", "single points in VASP, in rev-vdW-DF2, optB88-vdW, BEEF-vdW (92 atoms): 4,006 s on 32 vCPUs (Intel Xeon).", "single points in VASP, in rev-vdW-DF2, with spin (92 atoms): 1,108 s on 32 vCPUs (AMD EPYC)."]}